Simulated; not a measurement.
{"formula": "Ca4GeSi", "space_group": "R-3m", "property": "phonon spectrum", "method": {"name": "harmonic phonons by finite displacements in r²SCAN", "program": "The DFT code for the forces and phonopy 4.13 for the interpolation, with our own scripts for the force constants and sums", "known_error": "In our tests of r²SCAN on insulators without moments, the highest optical frequency at Γ, without any longitudinal shift, was typically 1.3% from the measured one (91 crystals) and the entropy at 298 K 1.2% (62), with nine in ten within about 6 and 4%, but one soft polar mode was 30% too low."}, "notes": ["The force constants are from frozen waves at 8 distinct wavevectors, on a superlattice that is at least 20 Å across.", "The LO–TO splitting is from Born charges and ε∞ found by perturbation theory with r²SCAN.", "The optical frequencies at Γ are without the shift of the longitudinal modes.", "The sums over the modes are given whether or not the crystal survives to each temperature, and leave out anharmonicity and thermal expansion.", "An instability between the calculated wavevectors could be missed, as could a weak one to a uniform strain.", "The Debye temperature is that of a Debye spectrum with the same mean frequency, and can lie far from the usual one, which rests on the sound waves.", "The dispersion's lines are in the reciprocal axes of the conventional cell, and run from Γ up to the wave that doubles the primitive cell. A point with * is interpolated, which is least sure for the lowest branches, and can make a real mode imaginary. At ζ = 0 the longitudinal modes have their shift for that direction.", "Wavevectors q are in the reciprocal axes of the conventional cell."], "values": {"has_imaginary_modes": false, "highest_frequency_cm-1": 279, "optical_frequencies_at_gamma_cm-1": [105, 105, 150, 159, 165, 165, 170, 170, 192, 194, 194, 194, 222, 222, 236], "highest_longitudinal_frequency_at_gamma_cm-1": 276, "frequencies_at_zone_boundary_cm-1": {"q = (0, 0, 3/2)": [63, 63, 76, 76, 95, 112, 165, 165, 171, 178, 182, 182, 185, 185, 210, 223, 223, 279], "q = (0, 1/2, 1)": [77, 100, 101, 106, 106, 136, 149, 150, 163, 165, 165, 192, 192, 193, 220, 226, 242, 245], "q = (1/2, 0, 1/2)": [98, 102, 107, 110, 112, 115, 139, 142, 144, 172, 183, 189, 191, 198, 220, 225, 229, 257]}, "dispersion_cm-1": {"(ζ, 0, 0)": {"ζ = 0": [0, 0, 0, 105, 106, 150, 159, 165, 165, 170, 180, 192, 194, 194, 194, 222, 236, 266], "ζ = 3/8*": [84, 85, 93, 113, 122, 130, 134, 144, 153, 177, 178, 186, 190, 192, 220, 223, 234, 258], "ζ = 3/4": [65, 66, 83, 111, 123, 141, 145, 147, 155, 167, 174, 183, 191, 194, 204, 221, 248, 267], "ζ = 9/8*": [48, 61, 83, 88, 100, 133, 149, 160, 172, 174, 183, 184, 186, 192, 197, 223, 244, 270], "ζ = 3/2": [77, 100, 101, 106, 106, 136, 149, 150, 163, 165, 165, 192, 192, 193, 220, 226, 242, 245]}, "(ζ, ζ, 0)": {"ζ = 0": [0, 0, 0, 105, 106, 150, 159, 165, 165, 170, 180, 192, 194, 194, 194, 222, 236, 266], "ζ = 1/6*": [64, 81, 99, 100, 110, 129, 151, 153, 166, 170, 170, 174, 194, 196, 222, 222, 230, 263], "ζ = 1/4": [84, 89, 96, 106, 132, 133, 149, 150, 155, 156, 171, 176, 199, 202, 224, 226, 228, 252], "ζ = 1/3*": [87, 100, 100, 116, 121, 133, 134, 137, 155, 160, 180, 184, 195, 209, 224, 226, 231, 243], "ζ = 1/2": [77, 100, 101, 106, 106, 136, 149, 150, 163, 165, 165, 192, 192, 193, 220, 226, 242, 245]}, "(0, 0, ζ)": {"ζ = 0": [0, 0, 0, 105, 105, 150, 165, 165, 170, 170, 174, 192, 194, 194, 194, 222, 222, 276], "ζ = 3/8*": [17, 17, 26, 103, 103, 150, 165, 165, 167, 171, 171, 193, 193, 193, 197, 222, 222, 276], "ζ = 3/4*": [34, 34, 52, 96, 96, 144, 162, 165, 165, 174, 174, 189, 191, 191, 204, 223, 223, 278], "ζ = 9/8*": [52, 52, 78, 86, 86, 127, 165, 165, 166, 179, 179, 184, 188, 188, 208, 223, 223, 279], "ζ = 3/2": [63, 63, 76, 76, 95, 112, 165, 165, 171, 178, 182, 182, 185, 185, 210, 223, 223, 279]}}, "density_of_states": {"bin_width_cm-1": 20, "percent_of_modes": [0, 0, 1, 3, 11, 11, 10, 12, 12, 17, 5, 11, 5, 2]}, "mean_frequency_cm-1": 161, "mean_frequency_by_element_cm-1": {"Ca": 156, "Ge": 129, "Si": 215}, "debye_temperature_of_the_mean_frequency_K": 310, "widest_gap_cm-1": 0, "zero_point_energy_meV_per_atom": 30.0, "vibrational_free_energy_meV_per_atom": {"50 K": 30, "100 K": 26, "200 K": 8, "298 K": -22, "600 K": -156, "1000 K": -393}, "vibrational_entropy_J_per_K_mol_atoms": {"50 K": 2.8, "100 K": 10.7, "200 K": 24.3, "298 K": 33.4, "600 K": 50.4, "1000 K": 63.0}, "isochoric_heat_capacity_J_per_K_mol_atoms": {"50 K": 6.8, "100 K": 16.2, "200 K": 22.1, "298 K": 23.6, "600 K": 24.6, "1000 K": 24.8}, "isochoric_specific_heat_at_298_K_J_per_g_K": 0.543, "mean_on_site_force_constant_N_per_m": {"Ca": 63, "Ge": 77, "Si": 80}, "rms_displacement_along_one_axis_at_298_K_Å": {"Ca": 0.109, "Ge": 0.095, "Si": 0.095}, "rms_displacement_along_one_axis_at_0_K_Å": {"Ca": 0.055, "Ge": 0.045, "Si": 0.056}, "rms_displacement_by_axis_at_298_K_Å": {"Ca": {"c": 0.109, "perpendicular to c": 0.109}, "Ge": {"c": 0.095, "perpendicular to c": 0.095}, "Si": {"c": 0.095, "perpendicular to c": 0.096}}}, "structure": {"cell": {"a": 5.068, "c": 24.827}, "sites": [["Ca", "6c", 0, 0, 0.1251], ["Ca", "6c", 0, 0, 0.3751], ["Ge", "3a", 0, 0, 0], ["Si", "3b", 0, 0, 0.5]], "relaxed_in": "r²SCAN", "starting_structure": "a guess, made by putting other elements into another crystal's structure, and relaxing or resizing it with learned potentials"}, "ground_state": {"method": "r²SCAN", "program": "dft", "energy_above_hull_meV_per_atom": 0, "magnetic_order": "none"}, "notes_on_the_results": {"notes": ["The zone's boundary is listed only where a wave doubles the cell. The softest mode there has 56% of its kinetic energy on Ge and 44% on Ca, and moves the atoms mostly perpendicular to c. Ge moves furthest.", "The spectrum has no gap wider than 6 cm⁻¹.", "The remaining notes are on the crystal's structure and ground state.", "At its size, the gap in r²SCAN is typically 20 to 40% too narrow, by our tests, and can be under half the real one."]}, "run_times": {"this_property": ["r²SCAN single point, 9 runs (6 atoms, 256 k-points): 13 to 49 s each on 4 vCPUs (AMD EPYC), summing to 5.3 min.", "r²SCAN single point, 40 runs: from 16 s (12 atoms, 128 k-points) to 83 s (24 atoms, 64 k-points) on 16 vCPUs, summing to 29 min.", "r²SCAN DFPT permittivity and Born charges with their ground state (6 atoms, 242 k-points, 512-point k-mesh for the density and further k-points of its own for the field's response): 55 s on 16 vCPUs (Intel Xeon).", "phonopy, phonon spectrum and thermal properties from given force constants (6 atoms): 2 s on 4 vCPUs (AMD EPYC).", "phonopy, phonon density of states from given force constants (6 atoms): 2 s on 4 vCPUs (AMD EPYC).", "phonopy, phonon dispersion from given force constants (6 atoms): 2 s on 4 vCPUs (AMD EPYC).", "Together these used 8.3 vCPU-hours."]}}